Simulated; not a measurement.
{"material": "Pmc2₁ ScAlN₂(110) [wurtzite (10-10)] on Pm-3m SrTiO₃(110)", "family": "junctions of semiconductors and insulators", "design": {"substrate": "SrTiO3", "film": "ScAlN2", "fit": 1}, "method": "One abrupt interface between two stoichiometric slabs in vacuum, at 0 K, with the film strained to the substrate. Indices are on the axes of each space group's standard setting. Each crystal was relaxed beforehand in r²SCAN+rVV10 in VASP. The learned potential PET-MAD ranked its faces and endings, and with D3 chose the arrangement, and but for magnetic metals and some other magnets set the film's thinning and inner displacements and each slab's far face, which DFT holds as they are. r²SCAN+rVV10 in our DFT code (PAW, 480 eV, dipole correction) relaxed up to 6 Å on each side of the interface, and the same atoms of each slab alone, for up to three pairs of endings. The values are those of the pair with the highest work of separation less the cost of its two cuts, which is the potential's less what the bare slabs gain in DFT. Band edges are those of the unstrained bulk crystals in HSE06, plus any spin–orbit shift from r²SCAN in VASP, lined up by the atoms' potentials in each slab's middle, and followed to the interface along any field there.", "check_against_measurements": {"summary": "The valence offsets were compared with published measurements on 103 pairs, whatever face was measured, and the conduction offsets on 40, many of them derived from measured gaps. They were 0.91 and 0.93 eV off (root mean square). Half of the valence offsets were within 0.38 eV, but 19 missed by over 1 eV, and the worst by 3.9 eV. Sorted afterwards, those with a face that is said to be made neutral by a partly filled plane, or with a warning of a field, did no better than predicting no change, and those with a gap of over 6 eV were about 1.2 eV off. The work and the dipole are unchecked. About a fifth of the library was added after this comparison: most of its magnets, ordered alloys and semimetals, every crystal of over 24 atoms, and those with Pr, Nd or a noble gas.", "properties": {"valence offset": {"bar": "missed, with a mean error in a change of 0.92 eV, against a bar of 0.35 and 1.76 for predicting no change", "least_change_taken_as_resolved": "0.95 eV"}, "conduction offset": {"bar": "missed, with a mean error in a change of 0.70 eV, against a bar of 0.35 and 1.42 for predicting no change", "least_change_taken_as_resolved": "0.95 eV"}}}, "warnings": ["ScAlN₂ is a small ordered cell, which stands for a crystal whose mixed atoms are usually disordered. Its gap and band edges may differ from a random one's by a few tenths of an eV.", "Nothing tests how far the two crystals would react in time, or whether this interface could be grown. Other faces, endings or oxygen contents can give very different values."], "caution": "Some of these results are doubtful; see the notes after them.", "substrate": {"formula": "SrTiO3", "space_group": "Pm-3m", "lattice_lengths_A": [3.902, 3.902, 3.902], "face": "(110)", "cells_in_the_ending": 1, "outer_planes_before_relaxing": "O, SrTiO at 1.4 Å, O₂ at 2.8 Å (the cut goes through a plane of O₂, and leaves it partly filled, with O)", "on_the_relaxed_bare_face": "each element's outermost atom lies at a depth of 0.0 Å for O, 1.0 Å for Ti and 1.0 Å for Sr", "hse06_gap_eV": 3.34, "r2scan_rvv10_gap_without_spin_orbit_coupling_eV": 2.27, "spin_orbit_coupling_included": true, "bare_ionisation_energy_eV": 7.17, "bare_electron_affinity_eV": 3.83}, "film": {"formula": "ScAlN2", "space_group": "Pmc2_1", "lattice_lengths_A": [3.322, 5.916, 4.934], "face": "(110)", "cells_in_the_ending": 1, "outer_planes_before_relaxing": "ScAlN₂, ScAlN₂ at 1.0 Å, ScAlN₂ at 3.0 Å", "on_the_relaxed_bare_face": "each element's outermost atom lies at a depth of 0.0 Å for Sc, 0.1 Å for N and 0.5 Å for Al", "note": "The lattice lengths are the unstrained crystal's, and the bare levels the strained film's.", "hse06_gap_eV": 4.21, "r2scan_rvv10_gap_without_spin_orbit_coupling_eV": 3.37, "spin_orbit_coupling_included": false, "bare_ionisation_energy_eV": 5.24, "bare_electron_affinity_eV": 1.03}, "fit": "2 cells of ScAlN₂(110) on 3 of SrTiO₃(110), with [1-10] along [1-11], in 64.6 Å² and 217 atoms; the film is strained by −0.4% and −3.1% in the plane and +1.9% along its normal", "values": {"valence_offset_eV": 1.67, "conduction_offset_eV": 2.54, "work_of_separation_J_per_m2": 1.46, "shortest_distance_across_A": 1.78, "interface_dipole_eV": -0.26, "alignment": "staggered (type II), with the lower conduction edge in SrTiO₃ and the higher valence edge in ScAlN₂"}, "standard_errors": {}, "definitions": {"valence_offset_eV": "The film's valence edge less the substrate's.", "conduction_offset_eV": "The film's conduction edge less the substrate's.", "work_of_separation_J_per_m2": "The energy to part the interface into two relaxed slabs, with the film still strained.", "shortest_distance_across_A": "The shortest distance between an atom of the substrate and one of the film.", "interface_dipole_eV": "How far joining raises the film's levels against the substrate's, from where a common vacuum level puts them."}, "search": ["the learned potential PET-MAD, with D3's dispersion, relaxed 32 placings, and has a work of separation of 1.59 J/m² for this one", "SrTiO₃ ends, before relaxing and in one cell of its face, in O, SrTiO at 1.4 Å, O₂ at 2.8 Å (the cut goes through a plane of O₂, and leaves it partly filled, with O)", "ScAlN₂ ends, before relaxing and in one cell of its face, in ScAlN₂, ScAlN₂ at 1.0 Å, ScAlN₂ at 3.0 Å", "ScAlN₂'s indices are on its ordered cell's axes, and its (110) is the (10-10) face of its parent wurtzite"], "other_endings": [], "bonding": "shortest distance across 1.78 Å (Al–O, the film's atom first); contacts within 1.17 times their covalent radii and 0.7 Å of both atoms' shortest: Al–O 1.5 per nm² at 1.78 Å, N–Ti 1.5 per nm² at 1.87 Å, Sc–O 4.6 per nm² at 2.06–2.30 Å, N–Sr 3.1 per nm² at 2.78 Å, Al–Sr 1.5 per nm² at 3.43 Å", "structure": {"cell_A": [[3.902, 5.518, 0.0], [-7.804, 5.518, 0.0], [0.0, 0.0, 53.76]], "symbols": "O Sr Ti O O O Sr Ti O O O Sr Ti O O O Sr Ti O O O Sr Ti O O O Sr Ti O O O Sr Ti O O O Sr Ti O O O Sr Ti O O O Sr Ti O O O Sr Ti O O O Sr Ti O O O Sr Ti O O O Sr Ti O O O Sr Ti O O O Sr Ti O O O Sr Ti O O O Sr Ti O O O Sr Ti O O O Sr Ti O O O Sr Ti O O N Sc Al N N Al Sc N N Sc Al N N Al Sc N N Sc Al N N Al Sc N N Sc Al N N Al Sc N N Sc Al N N Al Sc N N Sc Al N N Al Sc N N Sc Al N N Al Sc N N Sc Al N N Al Sc N N Sc Al N N Al Sc N N Sc Al N N Al Sc N N Sc Al N N Al Sc N N Sc Al N N Al Sc N N Sc Al N N Al Sc N N Sc Al N N Al Sc N", "substrate_atoms": 105, "positions_from_the_learned_potential_A": [[-5.85, 4.44, 7.29], [-3.9, 5.59, 8.37], [-1.95, 8.55, 8.32], [-3.9, 8.12, 8.19], [-1.95, 6.72, 9.61], [-1.95, 9.48, 9.87], [-3.9, 8.31, 11.14], [-1.95, 5.58, 11.09], [-3.9, 5.5, 11.1], [-5.85, 4.14, 12.49], [-1.95, 6.9, 12.49], [-3.9, 5.52, 13.87], [-1.95, 8.28, 13.87], [-3.9, 8.28, 13.87], [-1.95, 6.9, 15.25], [-5.85, 4.14, 15.25], [-3.9, 8.28, 16.63], [-1.95, 5.52, 16.63], [-3.9, 5.52, 16.63], [-5.85, 4.14, 18.01], [-1.95, 6.9, 18.01], [-3.9, 5.52, 19.38], [-1.95, 8.28, 19.38], [-3.9, 8.28, 19.38], [-1.94, 6.95, 20.88], [-5.85, 4.18, 20.7], [-3.86, 8.23, 22.14], [-1.94, 5.57, 22.24], [-3.88, 5.5, 22.12], [-1.94, 9.58, 23.4], [-1.91, 6.6, 23.74], [-4.04, 5.51, 24.98], [-2.1, 8.34, 25.54], [-3.87, 8.01, 24.9], [-6.11, 4.51, 26.06], [1.95, 4.44, 7.29], [0.0, 0.07, 8.37], [1.95, 3.03, 8.32], [0.0, 2.6, 8.19], [-5.85, 6.72, 9.61], [1.95, 3.96, 9.87], [0.0, 2.79, 11.14], [-5.85, 5.58, 11.09], [-3.9, 11.02, 11.1], [1.95, 4.14, 12.49], [-5.85, 6.9, 12.49], [0.0, 0.0, 13.87], [1.95, 2.76, 13.87], [0.0, 2.76, 13.87], [-5.85, 6.9, 15.25], [1.95, 4.14, 15.25], [0.0, 2.76, 16.63], [-5.85, 5.52, 16.63], [0.0, 0.0, 16.63], [1.95, 4.14, 18.01], [-5.85, 6.9, 18.01], [0.0, 0.0, 19.38], [1.95, 2.76, 19.38], [0.0, 2.76, 19.38], [-5.85, 6.96, 20.79], [1.92, 4.21, 20.74], [0.01, 2.75, 22.0], [-5.81, 5.45, 22.17], [3.86, 5.52, 22.13], [1.82, 3.99, 23.43], [-5.81, 6.83, 23.55], [-7.72, 5.52, 24.63], [-5.7, 8.38, 24.81], [0.54, 2.24, 25.6], [2.37, 4.34, 25.98], [-1.95, 4.44, 7.29], [0.0, 5.59, 8.37], [-1.95, 3.03, 8.32], [0.0, 8.12, 8.19], [1.95, 6.72, 9.61], [-1.95, 3.96, 9.87], [-3.9, 2.79, 11.14], [1.95, 5.58, 11.09], [0.0, 5.5, 11.1], [-1.95, 4.14, 12.49], [-1.95, 1.38, 12.49], [0.0, 5.52, 13.87], [-1.95, 2.76, 13.87], [-3.9, 2.76, 13.87], [-1.95, 1.38, 15.25], [-1.95, 4.14, 15.25], [-3.9, 2.76, 16.63], [1.95, 5.52, 16.63], [0.0, 5.52, 16.63], [-1.95, 4.14, 18.01], [-1.95, 1.38, 18.01], [0.0, 5.52, 19.38], [-1.95, 2.76, 19.38], [-3.9, 2.76, 19.38], [-1.98, 1.43, 20.88], [-1.91, 4.16, 20.71], [-0.09, 8.29, 22.1], [1.92, 5.52, 22.09], [0.02, 5.52, 22.2], [-2.01, 3.84, 23.36], [2.0, 6.75, 23.87], [0.12, 5.44, 25.1], [-2.19, 2.85, 24.84], [-0.07, 8.14, 25.19], [-1.95, 4.32, 25.92], [-1.96, 5.2, 46.36], [-0.28, 4.07, 46.47], [1.56, 6.97, 45.96], [0.19, 8.05, 46.33], [-0.88, 2.4, 45.49], [0.7, 1.34, 45.48], [-1.18, 6.86, 45.41], [0.94, 5.35, 45.3], [-2.96, 3.93, 43.5], [-1.14, 2.75, 43.45], [0.71, 5.59, 43.36], [-0.76, 6.77, 43.36], [2.04, 6.59, 42.55], [3.64, 5.57, 42.49], [-2.08, 5.56, 42.41], [0.06, 4.09, 42.36], [0.01, 8.17, 40.56], [1.81, 6.94, 40.53], [-0.19, 4.3, 40.46], [-1.67, 5.46, 40.41], [1.11, 5.28, 39.58], [2.71, 4.27, 39.53], [-3.01, 4.26, 39.46], [-0.86, 2.79, 39.43], [-0.93, 6.84, 37.61], [0.88, 5.62, 37.58], [-1.13, 2.97, 37.51], [-2.61, 4.14, 37.45], [0.18, 3.95, 36.63], [1.78, 2.95, 36.58], [-3.95, 2.93, 36.5], [-1.8, 1.47, 36.48], [-1.86, 5.52, 34.66], [-0.06, 4.29, 34.63], [-2.06, 1.65, 34.56], [-3.54, 2.82, 34.5], [-0.76, 2.63, 33.68], [0.84, 1.62, 33.62], [-0.98, 7.13, 33.55], [1.17, 5.66, 33.52], [-2.83, 4.18, 31.74], [-0.95, 2.96, 31.67], [0.93, 5.86, 31.65], [-0.57, 7.05, 31.57], [-1.63, 1.26, 30.81], [-0.05, 0.25, 30.64], [-2.02, 5.86, 30.79], [0.36, 4.33, 30.72], [-3.7, 2.83, 28.86], [-1.91, 1.59, 28.86], [-0.09, 4.52, 28.93], [-1.61, 5.6, 28.89], [0.87, 5.7, 27.79], [2.52, 4.59, 27.73], [-2.72, 4.35, 27.81], [-0.69, 2.99, 28.14], [-5.86, 7.96, 46.36], [-4.18, 6.83, 46.47], [-2.35, 9.73, 45.96], [-3.71, 10.81, 46.33], [-4.78, 5.16, 45.49], [-3.2, 4.1, 45.48], [2.73, 4.1, 45.41], [-2.96, 8.11, 45.3], [-6.86, 6.69, 43.5], [-5.04, 5.51, 43.45], [-3.2, 8.35, 43.36], [-4.66, 9.53, 43.36], [-1.86, 9.35, 42.55], [-0.26, 8.33, 42.49], [1.82, 2.8, 42.41], [-3.84, 6.85, 42.36], [-3.9, 10.92, 40.56], [-2.09, 9.7, 40.53], [-4.09, 7.05, 40.46], [-5.57, 8.22, 40.41], [-2.79, 8.04, 39.58], [-1.19, 7.03, 39.53], [0.89, 1.5, 39.46], [-4.76, 5.55, 39.43], [-4.83, 9.6, 37.61], [-3.02, 8.37, 37.58], [-5.03, 5.73, 37.51], [-6.51, 6.9, 37.45], [-3.72, 6.71, 36.63], [-2.13, 5.7, 36.58], [-0.04, 0.17, 36.5], [-5.7, 4.23, 36.48], [-5.77, 8.28, 34.66], [-3.96, 7.05, 34.63], [-5.97, 4.41, 34.56], [-7.45, 5.58, 34.5], [-4.66, 5.39, 33.68], [-3.06, 4.38, 33.62], [2.92, 4.37, 33.55], [-2.73, 8.42, 33.52], [-6.68, 6.95, 31.68], [-4.94, 5.71, 31.63], [-2.98, 8.64, 31.57], [-4.47, 9.76, 31.55], [-5.67, 4.12, 30.55], [-4.05, 3.11, 30.69], [2.08, 3.0, 30.56], [-3.7, 7.15, 30.55], [0.01, 0.09, 28.6], [-5.83, 4.33, 28.33], [-3.84, 7.17, 28.55], [-5.33, 8.4, 28.47], [-2.25, 7.75, 27.31], [-0.7, 6.95, 28.09], [0.85, 1.84, 27.62], [-4.41, 5.62, 27.76]], "relaxed_positions_A": [[-5.85, 4.44, 7.29], [-3.9, 5.59, 8.37], [-1.95, 8.55, 8.32], [-3.9, 8.12, 8.19], [-1.95, 6.72, 9.61], [-1.95, 9.48, 9.87], [-3.9, 8.31, 11.14], [-1.95, 5.58, 11.09], [-3.9, 5.5, 11.1], [-5.85, 4.14, 12.49], [-1.95, 6.9, 12.49], [-3.9, 5.52, 13.87], [-1.95, 8.28, 13.87], [-3.9, 8.28, 13.87], [-1.95, 6.9, 15.25], [-5.85, 4.14, 15.25], [-3.9, 8.28, 16.63], [-1.95, 5.52, 16.63], [-3.9, 5.52, 16.63], [-5.85, 4.14, 18.01], [-1.95, 6.9, 18.01], [-3.9, 5.52, 19.38], [-1.95, 8.28, 19.38], [-3.9, 8.28, 19.38], [-1.94, 6.95, 20.86], [-5.86, 4.18, 20.69], [-3.85, 8.23, 22.14], [-1.94, 5.56, 22.24], [-3.88, 5.5, 22.1], [-1.93, 9.59, 23.38], [-1.9, 6.6, 23.73], [-4.04, 5.52, 24.99], [-2.1, 8.33, 25.55], [-3.87, 8.01, 24.89], [-6.12, 4.51, 26.05], [1.95, 4.44, 7.29], [0.0, 0.07, 8.37], [1.95, 3.03, 8.32], [0.0, 2.6, 8.19], [-5.85, 6.72, 9.61], [1.95, 3.96, 9.87], [0.0, 2.79, 11.14], [-5.85, 5.58, 11.09], [-3.9, 11.02, 11.1], [1.95, 4.14, 12.49], [-5.85, 6.9, 12.49], [0.0, 0.0, 13.87], [1.95, 2.76, 13.87], [0.0, 2.76, 13.87], [-5.85, 6.9, 15.25], [1.95, 4.14, 15.25], [0.0, 2.76, 16.63], [-5.85, 5.52, 16.63], [0.0, 0.0, 16.63], [1.95, 4.14, 18.01], [-5.85, 6.9, 18.01], [0.0, 0.0, 19.38], [1.95, 2.76, 19.38], [0.0, 2.76, 19.38], [-5.86, 6.96, 20.77], [1.93, 4.2, 20.73], [0.01, 2.74, 22.01], [-5.8, 5.46, 22.18], [3.86, 5.51, 22.12], [1.81, 4.0, 23.42], [-5.81, 6.84, 23.54], [-7.71, 5.52, 24.62], [-5.71, 8.39, 24.81], [0.51, 2.25, 25.57], [2.36, 4.34, 25.97], [-1.95, 4.44, 7.29], [0.0, 5.59, 8.37], [-1.95, 3.03, 8.32], [0.0, 8.12, 8.19], [1.95, 6.72, 9.61], [-1.95, 3.96, 9.87], [-3.9, 2.79, 11.14], [1.95, 5.58, 11.09], [0.0, 5.5, 11.1], [-1.95, 4.14, 12.49], [-1.95, 1.38, 12.49], [0.0, 5.52, 13.87], [-1.95, 2.76, 13.87], [-3.9, 2.76, 13.87], [-1.95, 1.38, 15.25], [-1.95, 4.14, 15.25], [-3.9, 2.76, 16.63], [1.95, 5.52, 16.63], [0.0, 5.52, 16.63], [-1.95, 4.14, 18.01], [-1.95, 1.38, 18.01], [0.0, 5.52, 19.38], [-1.95, 2.76, 19.38], [-3.9, 2.76, 19.38], [-1.98, 1.43, 20.86], [-1.91, 4.15, 20.7], [-0.09, 8.28, 22.11], [1.93, 5.52, 22.1], [0.01, 5.51, 22.16], [-2.0, 3.84, 23.35], [2.0, 6.75, 23.84], [0.12, 5.44, 25.12], [-2.17, 2.86, 24.84], [-0.05, 8.14, 25.19], [-1.94, 4.33, 25.9], [-1.97, 5.18, 46.36], [-0.29, 4.06, 46.47], [1.55, 6.96, 45.96], [0.18, 8.04, 46.33], [-0.89, 2.39, 45.5], [0.69, 1.33, 45.48], [-1.19, 6.85, 45.41], [0.93, 5.34, 45.3], [-2.97, 3.92, 43.5], [-1.15, 2.74, 43.46], [0.7, 5.58, 43.37], [-0.77, 6.76, 43.37], [2.03, 6.58, 42.55], [3.63, 5.56, 42.49], [-2.09, 5.54, 42.41], [0.05, 4.08, 42.36], [-0.0, 8.15, 40.56], [1.8, 6.93, 40.53], [-0.2, 4.28, 40.46], [-1.68, 5.45, 40.41], [1.1, 5.27, 39.59], [2.7, 4.26, 39.53], [-3.02, 4.25, 39.46], [-0.87, 2.78, 39.43], [-0.94, 6.83, 37.61], [0.87, 5.6, 37.58], [-1.14, 2.96, 37.51], [-2.62, 4.13, 37.46], [0.17, 3.94, 36.63], [1.77, 2.93, 36.58], [-3.96, 2.92, 36.51], [-1.81, 1.45, 36.48], [-1.87, 5.51, 34.66], [-0.07, 4.28, 34.63], [-2.07, 1.64, 34.56], [-3.55, 2.81, 34.5], [-0.77, 2.62, 33.68], [0.83, 1.61, 33.63], [-0.99, 7.12, 33.55], [1.16, 5.65, 33.53], [-2.83, 4.17, 31.73], [-0.96, 2.95, 31.68], [0.92, 5.86, 31.66], [-0.58, 7.05, 31.57], [-1.63, 1.25, 30.82], [-0.05, 0.24, 30.64], [-2.02, 5.84, 30.78], [0.36, 4.32, 30.72], [-3.71, 2.83, 28.86], [-1.92, 1.59, 28.87], [-0.1, 4.5, 28.93], [-1.61, 5.59, 28.89], [0.87, 5.68, 27.79], [2.51, 4.59, 27.73], [-2.72, 4.34, 27.81], [-0.7, 2.99, 28.13], [-5.87, 7.94, 46.36], [-4.19, 6.82, 46.47], [-2.36, 9.72, 45.96], [-3.72, 10.8, 46.33], [-4.79, 5.15, 45.5], [-3.21, 4.09, 45.48], [2.72, 4.09, 45.41], [-2.97, 8.1, 45.3], [-6.87, 6.68, 43.5], [-5.05, 5.49, 43.46], [-3.21, 8.34, 43.37], [-4.67, 9.52, 43.37], [-1.87, 9.34, 42.55], [-0.27, 8.32, 42.49], [1.81, 2.79, 42.41], [-3.85, 6.84, 42.36], [-3.91, 10.91, 40.56], [-2.1, 9.69, 40.53], [-4.1, 7.04, 40.46], [-5.58, 8.21, 40.41], [-2.8, 8.03, 39.59], [-1.2, 7.02, 39.53], [0.88, 1.49, 39.46], [-4.77, 5.54, 39.43], [-4.84, 9.59, 37.61], [-3.04, 8.36, 37.58], [-5.04, 5.72, 37.51], [-6.52, 6.89, 37.46], [-3.73, 6.7, 36.63], [-2.14, 5.69, 36.58], [-0.05, 0.16, 36.51], [-5.71, 4.21, 36.48], [-5.78, 8.27, 34.66], [-3.97, 7.04, 34.63], [-5.98, 4.4, 34.56], [-7.46, 5.57, 34.5], [-4.67, 5.38, 33.68], [-3.07, 4.37, 33.63], [2.91, 4.36, 33.55], [-2.74, 8.41, 33.53], [-6.68, 6.94, 31.68], [-4.95, 5.71, 31.64], [-2.99, 8.63, 31.57], [-4.48, 9.75, 31.55], [-5.67, 4.11, 30.56], [-4.07, 3.11, 30.69], [2.07, 2.99, 30.56], [-3.7, 7.13, 30.55], [0.01, 0.08, 28.6], [-5.84, 4.32, 28.33], [-3.86, 7.15, 28.55], [-5.34, 8.4, 28.45], [-2.26, 7.73, 27.31], [-0.7, 6.94, 28.09], [0.84, 1.83, 27.62], [-4.41, 5.61, 27.74]], "largest_force_eV_per_A": 0.018}, "notes_on_the_results": {"warnings": ["SrTiO₃'s bare levels, and so the dipole, are those of its partly filled plane, and may be far from a real surface's. So may the line-up, where the crystals hardly bond.", "The crystals have begun to react or mix, and the values include that. These atoms have lost at least half of their shortest bonds to their own crystal, and are bonded to the other: 1 O of SrTiO₃ (from Ti to Sc)."]}, "run_times": ["structure search with the learned potential PET-MAD and D3 (217 atoms): 406 s on 16 vCPUs (Intel Xeon).", "r²SCAN+rVV10 potentials and edges of a bulk crystal in our DFT code, 2 runs (5 to 8 atoms): 4 s each on 16 vCPUs (AMD EPYC).", "HSE06 band edges of a bulk crystal in our DFT code, 2 runs (5 to 8 atoms): 5 s each on 16 vCPUs (AMD EPYC, Intel Xeon).", "r²SCAN+rVV10 relaxation of a slab in our DFT code, 3 runs (105 to 217 atoms): 117 to 956 s each on 16 vCPUs (AMD EPYC).", "r²SCAN+rVV10 single point of a slab in our DFT code, 3 runs (105 to 217 atoms): 44 to 272 s each on 16 vCPUs (AMD EPYC)."]}